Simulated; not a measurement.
{"formula": "SrSiF6", "space_group": "R-3", "property": "elastic stiffness", "method": {"name": "r²SCAN, from the stresses under strains of about 1% with the atoms relaxed, at 0 K", "program": "dft", "known_error": "In our tests of r²SCAN on semiconductors and insulators without moments, the bulk modulus was typically 6% from the measured one (167 crystals), and the shear modulus 4%, mostly too high (57)."}, "notes": ["The constants are the independent ones, in Voigt's notation, with x along a and y in the plane of a and b.", "The first three moduli are a polycrystal's, as Hill's means of Reuss's and Voigt's bounds, and they give the sound speeds and the Debye temperature. The hydrostatic bulk modulus is a single crystal's, in the limit of zero pressure. The minimum conductivity is Cahill's estimate of what vibrations alone would carry in the same solid fully disordered, at high temperature, and isn't the crystal's.", "An elastically stable crystal can still have unstable vibrations.", "The remaining notes are on the crystal's structure and ground state.", "The gap of a halide in r²SCAN is typically 25 to 35% too narrow, by our tests."], "caution": "Some of these results are doubtful; see the notes after them.", "structure": {"cell": {"a": 5.164, "c": 14.247}, "sites": [["Si", "3a", 0, 0, 0], ["Sr", "3b", 0, 0, 0.5], ["F", "18f", -0.0807, 0.306, 0.2645]], "relaxed_in": "r²SCAN", "starting_structure": "a guess, made by putting other elements into a known structure and scaling its cell"}, "values": {"bulk_modulus_GPa": 14.5, "shear_modulus_GPa": 12.0, "young_modulus_GPa": 28.2, "poisson_ratio": 0.18, "elastically_stable": true, "elastic_constants_GPa": {"C11": 32.3, "C12": -3.7, "C13": 8.8, "C33": 46.6, "C44": 27.6, "C14": -11.6, "C15": 17.5}, "density_g_per_cm3": 3.48, "hydrostatic_bulk_modulus_GPa": 13.6, "bulk_modulus_bounds_GPa": [13.6, 15.4], "shear_modulus_bounds_GPa": [2.8, 21.1], "universal_anisotropy_index": 32, "bulk_over_shear_modulus": 1.21, "young_moduli_along_x_y_z_GPa": [7.0, 7.0, 41.2], "linear_compressibilities_along_x_y_z_per_TPa": [32.1, 32.1, 9.34], "longitudinal_sound_speed_km_per_s": 2.96, "transverse_sound_speed_km_per_s": 1.86, "mean_sound_speed_km_per_s": 2.04, "debye_temperature_K": 254, "minimum_lattice_thermal_conductivity_W_per_m_K": 0.65}, "ground_state": {"method": "r²SCAN", "program": "dft", "energy_above_hull_meV_per_atom": 31, "magnetic_order": "none"}, "notes_on_the_results": {"notes": ["The crystal is so anisotropic that its polycrystal's shear modulus, and what follows from that, is only a rough guide.", "Its softest strain costs so little that a small error could make it unstable, so the shear modulus, and all that follows from that, is rough.", "The remaining notes are on the crystal's structure and ground state.", "The crystal's relaxation moved far from the starting structure.", "The crystal lies 31 meV per atom above another structure of this formula, one built by analogy with a form of BaSiF₆, in space group R-3m."]}, "run_times": {"this_property": ["r²SCAN relaxation in a fixed cell for the elastic constants, 4 runs (8 atoms, 196 k-points, 4 steps): 8 to 11 s each on 16 vCPUs (AMD EPYC), summing to 39 s.", "r²SCAN relaxation in a fixed cell for the elastic constants (8 atoms, 196 k-points, 2 steps): 13 s on 4 vCPUs (Intel Xeon).", "Together these used 11 vCPU-minutes."]}}